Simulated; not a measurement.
{"material": "Fm-3m TmN(100) on I-42m Ag₂BaGeS₄(001)", "family": "junctions of semiconductors and insulators", "design": {"substrate": "Ag2BaGeS4", "film": "TmN", "fit": 1}, "method": "One abrupt interface between two stoichiometric slabs in vacuum, at 0 K, with the film strained to the substrate. Indices are on the axes of each space group's standard setting. Each crystal was relaxed beforehand in r²SCAN+rVV10 in VASP. The learned potential PET-MAD ranked its faces and endings, and with D3 chose the arrangement, and but for magnetic metals and some other magnets set the film's thinning and inner displacements and each slab's far face, which DFT holds as they are. r²SCAN+rVV10 in our DFT code (PAW, 480 eV, dipole correction) relaxed up to 6 Å on each side of the interface, and the same atoms of each slab alone, for up to three pairs of endings. The values are those of the pair with the highest work of separation less the cost of its two cuts, which is the potential's less what the bare slabs gain in DFT. Band edges are those of the unstrained bulk crystals in HSE06, plus any spin–orbit shift from r²SCAN in VASP, lined up by the atoms' potentials in each slab's middle, and followed to the interface along any field there.", "check_against_measurements": {"summary": "The valence offsets were compared with published measurements on 103 pairs, whatever face was measured, and the conduction offsets on 40, many of them derived from measured gaps. They were 0.91 and 0.93 eV off (root mean square). Half of the valence offsets were within 0.38 eV, but 19 missed by over 1 eV, and the worst by 3.9 eV. Sorted afterwards, those with a face that is said to be made neutral by a partly filled plane, or with a warning of a field, did no better than predicting no change, and those with a gap of over 6 eV were about 1.2 eV off. The work and the dipole are unchecked. About a fifth of the library was added after this comparison: most of its magnets, ordered alloys and semimetals, every crystal of over 24 atoms, and those with Pr, Nd or a noble gas.", "properties": {"valence offset": {"bar": "missed, with a mean error in a change of 0.92 eV, against a bar of 0.35 and 1.76 for predicting no change", "least_change_taken_as_resolved": "0.95 eV"}, "conduction offset": {"bar": "missed, with a mean error in a change of 0.70 eV, against a bar of 0.35 and 1.42 for predicting no change", "least_change_taken_as_resolved": "0.95 eV"}}}, "known_limit": "Where our DFT code holds a lanthanide's 4f shell in the core, it uses pslibrary's PAW files with an added f projector. That projector was set by agreement with VASP, so a repeat in VASP isn't wholly independent. Our DFT code often warns that a k-mesh, which is shifted off Γ, lacks the crystal's symmetry. For 107 bulk crystals with that warning, the HSE06 gaps were within 0.1 eV of VASP's. Its effect on the slabs is untested.", "warnings": ["The 4f electrons of Tm are held in the core, as for a trivalent atom, by pslibrary's PAW files with an added f projector that was set by agreement with VASP.", "Nothing tests how far the two crystals would react in time, or whether this interface could be grown. Other faces, endings or oxygen contents can give very different values."], "caution": "Some of these results are doubtful; see the notes after them.", "substrate": {"formula": "Ag2BaGeS4", "space_group": "I-42m", "lattice_lengths_A": [6.813, 6.813, 8.001], "face": "(001)", "cells_in_the_ending": 1, "outer_planes_before_relaxing": "Ag, S₂ at 0.7 Å, BaGe at 2.0 Å (the cut goes through a plane of Ag₂, and leaves it partly filled, with Ag)", "on_the_relaxed_bare_face": "each element's outermost atom lies at a depth of 0.0 Å for S, 0.1 Å for Ag, 1.2 Å for Ge and 1.4 Å for Ba", "hse06_gap_eV": 1.63, "r2scan_rvv10_gap_without_spin_orbit_coupling_eV": 0.98, "spin_orbit_coupling_included": true, "bare_ionisation_energy_eV": 5.37, "bare_electron_affinity_eV": 3.75}, "film": {"formula": "TmN", "space_group": "Fm-3m", "lattice_lengths_A": [4.776, 4.776, 4.776], "face": "(100)", "cells_in_the_ending": 1, "outer_planes_before_relaxing": "TmN, TmN at 2.4 Å", "on_the_relaxed_bare_face": "each element's outermost atom lies at a depth of 0.0 Å for Tm and 0.0 Å for N", "note": "The lattice lengths are the unstrained crystal's, and the bare levels the strained film's.", "hse06_gap_eV": 0.94, "r2scan_rvv10_gap_without_spin_orbit_coupling_eV": 0.48, "spin_orbit_coupling_included": true, "bare_ionisation_energy_eV": 4.11, "bare_electron_affinity_eV": 3.18}, "fit": "4 cells of TmN(100) on 1 of Ag₂BaGeS₄(001), with [01-1] along [010], in 46.4 Å² and 128 atoms; the film is strained by +0.9% and +0.9% in the plane and −0.1% along its normal", "values": {"valence_offset_eV": 0.53, "conduction_offset_eV": -0.17, "work_of_separation_J_per_m2": 0.77, "shortest_distance_across_A": 2.26, "interface_dipole_eV": -0.73, "alignment": "straddling (type I), with the lower conduction edge in TmN and the higher valence edge in TmN"}, "standard_errors": {}, "definitions": {"valence_offset_eV": "The film's valence edge less the substrate's.", "conduction_offset_eV": "The film's conduction edge less the substrate's.", "work_of_separation_J_per_m2": "The energy to part the interface into two relaxed slabs, with the film still strained.", "shortest_distance_across_A": "The shortest distance between an atom of the substrate and one of the film.", "interface_dipole_eV": "How far joining raises the film's levels against the substrate's, from where a common vacuum level puts them."}, "search": ["the learned potential PET-MAD, with D3's dispersion, relaxed 32 placings, and has a work of separation of 0.88 J/m² for this one", "Ag₂BaGeS₄ ends, before relaxing and in one cell of its face, in Ag, S₂ at 0.7 Å, BaGe at 2.0 Å (the cut goes through a plane of Ag₂, and leaves it partly filled, with Ag)", "TmN ends, before relaxing and in one cell of its face, in TmN, TmN at 2.4 Å", "the potential has no spin, and was given Y in place of Tm"], "other_endings": [], "bonding": "shortest distance across 2.26 Å (N–Ag, the film's atom first); contacts within 1.17 times their covalent radii and 0.7 Å of both atoms' shortest: N–Ag 2.2 per nm² at 2.26 Å, Tm–S 4.3 per nm² at 2.91 Å", "structure": {"cell_A": [[6.813, 0.0, 0.0], [0.0, 6.813, 0.0], [0.0, 0.0, 60.48]], "symbols": "Ag S S Ba Ge S S Ag Ag S S Ba Ge S S Ag Ag S S Ba Ge S S Ag Ag S S Ba Ge S S Ag Ag S S Ba Ge S S Ag Ag S S Ba Ge S S Ag Tm N Tm N Tm N Tm N Tm N Tm N Tm N Tm N Tm N Tm N Tm N Tm N Tm N Tm N Tm N Tm N Tm N Tm N Tm N Tm N Tm N Tm N Tm N Tm N Tm N Tm N Tm N Tm N Tm N Tm N Tm N Tm N Tm N Tm N Tm N Tm N Tm N Tm N Tm N Tm N", "substrate_atoms": 48, "positions_from_the_learned_potential_A": [[6.8, 3.42, 6.74], [5.54, 5.43, 6.65], [1.26, 1.41, 6.66], [3.41, 3.41, 8.09], [6.81, 0.01, 7.82], [5.5, 1.25, 9.16], [1.31, 5.57, 9.14], [3.4, 0.0, 9.96], [6.81, 3.41, 9.85], [2.09, 2.12, 10.73], [4.72, 4.7, 10.73], [0.0, 0.0, 11.96], [3.41, 3.41, 11.96], [2.11, 4.7, 13.21], [4.7, 2.11, 13.21], [0.0, 3.41, 13.96], [3.41, 0.0, 13.96], [5.52, 5.52, 14.71], [1.29, 1.29, 14.71], [3.41, 3.41, 15.96], [0.0, 0.0, 15.96], [5.52, 1.29, 17.21], [1.29, 5.52, 17.21], [3.41, 0.0, 17.96], [0.0, 3.41, 17.96], [2.11, 2.11, 18.71], [4.7, 4.7, 18.71], [0.0, 0.0, 19.96], [3.41, 3.41, 19.96], [2.11, 4.7, 21.21], [4.7, 2.11, 21.21], [0.0, 3.41, 21.96], [3.41, 0.0, 21.96], [5.52, 5.52, 22.71], [1.29, 1.29, 22.71], [3.41, 3.41, 23.96], [0.0, 0.0, 23.96], [5.51, 1.29, 25.22], [1.31, 5.52, 25.22], [3.41, 6.81, 26.04], [0.0, 3.41, 25.96], [2.1, 2.14, 26.82], [4.72, 4.67, 26.83], [0.0, 6.81, 27.84], [3.41, 3.4, 28.09], [2.08, 4.82, 29.19], [4.73, 1.98, 29.19], [3.4, 6.81, 29.85], [0.01, 3.4, 53.83], [5.12, 5.1, 53.79], [5.12, 5.1, 51.43], [0.01, 3.4, 51.45], [0.01, 3.4, 48.94], [5.12, 5.1, 48.94], [5.12, 5.1, 46.56], [0.01, 3.4, 46.56], [0.01, 3.4, 44.17], [5.12, 5.1, 44.17], [5.12, 5.1, 41.79], [0.01, 3.4, 41.79], [0.01, 3.4, 39.4], [5.12, 5.1, 39.4], [5.12, 5.1, 37.02], [0.01, 3.4, 37.02], [0.01, 3.4, 34.55], [5.12, 5.11, 34.5], [5.13, 5.07, 32.14], [0.01, 3.4, 32.22], [3.42, 3.4, 53.83], [1.71, 5.1, 53.79], [1.72, 5.1, 51.43], [3.41, 3.4, 51.45], [3.42, 3.4, 48.94], [1.71, 5.1, 48.94], [1.71, 5.1, 46.56], [3.42, 3.4, 46.56], [3.42, 3.4, 44.17], [1.71, 5.1, 44.17], [1.71, 5.1, 41.79], [3.42, 3.4, 41.79], [3.42, 3.4, 39.4], [1.71, 5.1, 39.4], [1.71, 5.1, 37.02], [3.42, 3.4, 37.02], [3.42, 3.4, 34.54], [1.71, 5.11, 34.54], [1.71, 5.07, 32.05], [3.41, 3.4, 32.25], [0.01, 6.8, 53.83], [5.12, 1.69, 53.79], [5.12, 1.7, 51.43], [0.01, 6.81, 51.45], [0.01, 6.81, 48.94], [5.12, 1.7, 48.94], [5.12, 1.7, 46.56], [0.01, 6.81, 46.56], [0.01, 6.81, 44.17], [5.12, 1.7, 44.17], [5.12, 1.7, 41.79], [0.01, 6.81, 41.79], [0.01, 6.81, 39.4], [5.12, 1.7, 39.4], [5.12, 1.7, 37.02], [0.01, 6.81, 37.02], [0.01, 6.8, 34.51], [5.12, 1.69, 34.54], [5.12, 1.73, 32.05], [0.01, 6.8, 32.12], [3.42, 6.8, 53.83], [1.71, 1.69, 53.79], [1.72, 1.7, 51.43], [3.41, 6.81, 51.45], [3.42, 6.81, 48.94], [1.71, 1.7, 48.94], [1.71, 1.7, 46.56], [3.42, 6.81, 46.56], [3.42, 6.81, 44.17], [1.71, 1.7, 44.17], [1.71, 1.7, 41.79], [3.42, 6.81, 41.79], [3.42, 6.81, 39.4], [1.71, 1.7, 39.4], [1.71, 1.7, 37.02], [3.42, 6.81, 37.02], [3.42, 6.81, 34.52], [1.71, 1.69, 34.5], [1.7, 1.73, 32.14], [3.41, 6.8, 32.17]], "relaxed_positions_A": [[6.8, 3.42, 6.74], [5.54, 5.43, 6.65], [1.26, 1.41, 6.66], [3.41, 3.41, 8.09], [6.81, 0.01, 7.82], [5.5, 1.25, 9.16], [1.31, 5.57, 9.14], [3.4, 0.0, 9.96], [6.81, 3.41, 9.85], [2.09, 2.12, 10.73], [4.72, 4.7, 10.73], [0.0, 0.0, 11.96], [3.41, 3.41, 11.96], [2.11, 4.7, 13.21], [4.7, 2.11, 13.21], [0.0, 3.41, 13.96], [3.41, 0.0, 13.96], [5.52, 5.52, 14.71], [1.29, 1.29, 14.71], [3.41, 3.41, 15.96], [0.0, 0.0, 15.96], [5.52, 1.29, 17.21], [1.29, 5.52, 17.21], [3.41, 0.0, 17.96], [0.0, 3.41, 17.96], [2.11, 2.11, 18.71], [4.7, 4.7, 18.71], [0.0, 0.0, 19.96], [3.41, 3.41, 19.96], [2.11, 4.7, 21.21], [4.7, 2.11, 21.21], [0.0, 3.41, 21.96], [3.41, 0.0, 21.96], [5.52, 5.52, 22.71], [1.29, 1.29, 22.71], [3.41, 3.41, 23.96], [0.0, 0.0, 23.96], [5.51, 1.29, 25.22], [1.3, 5.52, 25.21], [3.41, 6.81, 26.09], [0.0, 3.41, 25.96], [2.11, 2.13, 26.78], [4.71, 4.68, 26.79], [0.0, 6.81, 27.9], [3.41, 3.4, 28.08], [2.07, 4.8, 29.18], [4.75, 2.0, 29.18], [3.41, 6.81, 29.88], [0.01, 3.4, 53.63], [5.11, 5.1, 53.58], [5.12, 5.1, 51.22], [0.0, 3.4, 51.24], [0.01, 3.4, 48.74], [5.12, 5.1, 48.74], [5.12, 5.1, 46.36], [0.01, 3.4, 46.36], [0.01, 3.4, 43.97], [5.12, 5.1, 43.97], [5.12, 5.1, 41.59], [0.01, 3.4, 41.59], [0.01, 3.4, 39.2], [5.12, 5.1, 39.2], [5.12, 5.1, 36.81], [0.01, 3.4, 36.81], [0.01, 3.4, 34.45], [5.12, 5.11, 34.41], [5.14, 5.07, 32.13], [0.01, 3.4, 32.18], [3.41, 3.4, 53.63], [1.71, 5.1, 53.58], [1.71, 5.1, 51.22], [3.41, 3.4, 51.24], [3.41, 3.4, 48.74], [1.71, 5.1, 48.74], [1.71, 5.1, 46.36], [3.41, 3.4, 46.36], [3.41, 3.4, 43.97], [1.71, 5.1, 43.97], [1.71, 5.1, 41.59], [3.41, 3.4, 41.59], [3.41, 3.4, 39.2], [1.71, 5.1, 39.2], [1.71, 5.1, 36.81], [3.41, 3.4, 36.81], [3.41, 3.4, 34.45], [1.71, 5.11, 34.44], [1.72, 5.06, 32.05], [3.41, 3.4, 32.2], [0.01, 6.8, 53.63], [5.11, 1.69, 53.58], [5.12, 1.7, 51.22], [0.0, 6.81, 51.24], [0.01, 6.81, 48.74], [5.12, 1.7, 48.74], [5.12, 1.7, 46.36], [0.01, 6.81, 46.36], [0.01, 6.81, 43.97], [5.12, 1.7, 43.97], [5.12, 1.7, 41.59], [0.01, 6.81, 41.59], [0.01, 6.81, 39.2], [5.12, 1.7, 39.2], [5.12, 1.7, 36.81], [0.01, 6.81, 36.81], [0.01, 6.81, 34.42], [5.12, 1.69, 34.44], [5.11, 1.74, 32.05], [0.01, 6.81, 32.08], [3.41, 6.8, 53.63], [1.71, 1.69, 53.58], [1.71, 1.7, 51.22], [3.41, 6.81, 51.24], [3.41, 6.81, 48.74], [1.71, 1.7, 48.74], [1.71, 1.7, 46.36], [3.41, 6.81, 46.36], [3.41, 6.81, 43.97], [1.71, 1.7, 43.97], [1.71, 1.7, 41.59], [3.41, 6.81, 41.59], [3.41, 6.81, 39.2], [1.71, 1.7, 39.2], [1.71, 1.7, 36.81], [3.41, 6.81, 36.81], [3.41, 6.81, 34.43], [1.71, 1.69, 34.41], [1.69, 1.73, 32.13], [3.41, 6.81, 32.14]], "largest_force_eV_per_A": 0.052}, "notes_on_the_results": {"warnings": ["Ag₂BaGeS₄'s bare levels, and so the dipole, are those of its partly filled plane, and may be far from a real surface's. So may the line-up, where the crystals hardly bond."]}, "run_times": ["structure search with the learned potential PET-MAD and D3 (128 atoms): 99 s on 16 vCPUs (Intel Xeon).", "r²SCAN+rVV10 potentials and edges of a bulk crystal in our DFT code, 2 runs (2 to 8 atoms): 4 to 5 s each on 16 vCPUs (AMD EPYC).", "HSE06 band edges of a bulk crystal in our DFT code (8 atoms): 12 s on 16 vCPUs (AMD EPYC).", "HSE06 band edges of a bulk crystal in our DFT code (2 atoms): 7 s on 16 vCPUs (AMD EPYC).", "r²SCAN+rVV10 relaxation of a slab in our DFT code, 3 runs (48 to 128 atoms): 70 to 1,471 s each on 16 vCPUs (AMD EPYC, Intel Xeon).", "r²SCAN+rVV10 single point of a slab in our DFT code, 3 runs (48 to 128 atoms): 45 to 304 s each on 16 vCPUs (AMD EPYC, Intel Xeon)."]}